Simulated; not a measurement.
{"material": "P6/mmm YbSi₂(10-11) on Immm K₂PtS₂(011)", "family": "metals on semiconductors and insulators", "design": {"substrate": "K2PtS2", "film": "YbSi2", "fit": 1}, "method": "One abrupt interface between two stoichiometric slabs in vacuum, at 0 K, with the film strained to the substrate. Indices are on the axes of each space group's standard setting. Each crystal was relaxed beforehand in r²SCAN+rVV10 in VASP. The learned potential PET-MAD ranked its faces and endings, and with D3 chose the arrangement, and but for magnetic metals and some other magnets set the film's thinning and inner displacements and each slab's far face, which DFT holds as they are. r²SCAN+rVV10 in our DFT code (PAW, 480 eV, dipole correction) relaxed up to 6 Å on each side of the interface, and the same atoms of each slab alone, for up to three pairs of endings. The values are those of the pair with the highest work of separation less the cost of its two cuts, which is the potential's less what the bare slabs gain in DFT. Band edges are those of the unstrained bulk crystals in HSE06, plus any spin–orbit shift from r²SCAN in VASP, lined up by the atoms' potentials in each slab's middle, and followed to the interface along any field there.", "check_against_measurements": {"summary": "The barriers were compared with published measurements on 249 pairs, whatever face was measured and with a pair's two barriers related by its measured gap, and were 0.45 eV off for electrons and 0.53 for holes (root mean square), with the largest misses on wide gaps. Their differences between two substrates under one metal beat predicting none, though for electrons only narrowly without the gaps of over 5 eV, but those between two metals on one substrate didn't: they were 0.44 eV off against 0.38, though 70% of those measured at 0.2 eV or more had the right sign. The works were compared with those of 62 pairs, mostly from liquid drops on ceramics or glass and then raised by 28% (the median by which the solid metals' calculated surface energies exceed their liquids' measured surface tensions), and were 0.76 J/m² too high on average, most of all on nitrides, SiC and diamond, and their differences were worse than predicting none (1.04 against 0.54 J/m²). The dipole is unchecked. Where two metals' barriers were calculated to differ by 0.65 eV or more, the measured difference was typically a third of that, so a ranking of metals is the calculation's, and may not hold in real contacts. The 25 electron barriers that were calculated at 0.6 eV or less, with 1.5 eV or more for holes, were 0.5 eV too low on average. About a fifth of the library was added after this comparison: most of its magnets, ordered alloys and semimetals, every crystal of over 24 atoms, and those with Pr, Nd or a noble gas. Eleven electron barriers with those metals, seven of them Cr's, were then 0.77 eV off, or 0.43 without Cr on BN, which was 2.2 eV too low. Three more were stopped unfinished.", "properties": {"electron barrier": {"bar": "missed, with an error in a change of substrate of 0.63 eV, against a bar of 0.40 and 1.31 for predicting no change", "least_change_taken_as_resolved": "0.65 eV"}, "hole barrier": {"bar": "missed, with an error in a change of substrate of 0.80 eV, against a bar of 0.40 and 1.71 for predicting no change", "least_change_taken_as_resolved": "0.8 eV"}}, "failed": {"a barrier's change between two metals on one substrate": "an error of 0.44 eV, against a bar of 0.40 and 0.38 for predicting no change", "work of separation": "an error in a change of 1.04 J/m², against a bar of 0.45 and 0.54 for predicting no change"}}, "warnings": ["Nothing tests how far the two crystals would react in time, or whether this interface could be grown. Other faces, endings or oxygen contents can give very different values."], "caution": "Some of these results are doubtful; see the notes after them.", "substrate": {"formula": "K2PtS2", "space_group": "Immm", "lattice_lengths_A": [3.61, 7.057, 9.307], "face": "(011)", "cells_in_the_ending": 1, "outer_planes_before_relaxing": "K, S at 0.5 Å, Pt at 1.7 Å, S at 3.0 Å", "on_the_relaxed_bare_face": "each element's outermost atom lies at a depth of 0.0 Å for K, 0.3 Å for S and 1.6 Å for Pt", "hse06_gap_eV": 2.4, "r2scan_rvv10_gap_without_spin_orbit_coupling_eV": 1.49, "spin_orbit_coupling_included": true, "bare_ionisation_energy_eV": 3.67, "bare_electron_affinity_eV": 1.27}, "film": {"formula": "YbSi2", "space_group": "P6/mmm", "lattice_lengths_A": [3.996, 3.996, 4.191], "face": "(10-11)", "cells_in_the_ending": 1, "outer_planes_before_relaxing": "Si, Yb at 0.4 Å, Si at 0.9 Å, Si at 2.7 Å", "on_the_relaxed_bare_face": "each element's outermost atom lies at a depth of 0.0 Å for Si and 0.7 Å for Yb", "note": "The lattice lengths are the unstrained crystal's, and the bare levels the strained film's.", "bare_work_function_eV": 4.09}, "fit": "3 cells of YbSi₂(10-11) on 3 of K₂PtS₂(011), with [01-1-1] along [31-1], in 63.3 Å² and 105 atoms; the film is strained by −0.4% and −2.6% in the plane and +3.3% along its normal", "values": {"electron_barrier_eV": 1.15, "hole_barrier_eV": 1.25, "work_of_separation_J_per_m2": 0.4, "shortest_distance_across_A": 3.08, "interface_dipole_eV": 1.67}, "standard_errors": {}, "definitions": {"electron_barrier_eV": "The substrate's conduction edge less the Fermi level.", "hole_barrier_eV": "The Fermi level less the substrate's valence edge.", "work_of_separation_J_per_m2": "The energy to part the interface into two relaxed slabs, with the film still strained.", "shortest_distance_across_A": "The shortest distance between an atom of the substrate and one of the film.", "interface_dipole_eV": "How far joining raises the film's levels against the substrate's, from where a common vacuum level puts them."}, "search": ["the learned potential PET-MAD, with D3's dispersion, relaxed 32 placings, and has a work of separation of 0.44 J/m² for this one", "K₂PtS₂ ends, before relaxing and in one cell of its face, in K, S at 0.5 Å, Pt at 1.7 Å, S at 3.0 Å", "YbSi₂ ends, before relaxing and in one cell of its face, in Si, Yb at 0.4 Å, Si at 0.9 Å, Si at 2.7 Å", "the potential has no spin, and was given Ca in place of Yb"], "other_endings": [], "bonding": "shortest distance across 3.08 Å (Si–S, the film's atom first); contacts within 1.17 times their covalent radii and 0.7 Å of both atoms' shortest: Si–K 4.7 per nm² at 3.22–3.44 Å, Yb–S 1.6 per nm² at 3.32 Å, Yb–K 3.2 per nm² at 3.68–3.83 Å", "structure": {"cell_A": [[-5.415, -5.84, 0.0], [5.415, -5.84, 0.0], [0.0, 0.0, 48.0]], "symbols": "K S Pt S K K S Pt S K K S Pt S K K S Pt S K K S Pt S K K S Pt S K K S Pt S K K S Pt S K K S Pt S K K S Pt S K K S Pt S K K S Pt S K Si Yb Si Si Yb Si Si Yb Si Si Yb Si Si Yb Si Si Yb Si Si Yb Si Si Yb Si Si Yb Si Si Yb Si Si Yb Si Si Yb Si Si Yb Si Si Yb Si Si Yb Si", "substrate_atoms": 60, "positions_from_the_learned_potential_A": [[-1.81, -4.55, 6.62], [-0.0, -1.98, 6.98], [3.6, -6.94, 8.23], [-0.0, -0.17, 9.45], [-0.0, -3.36, 9.99], [3.61, -6.25, 12.1], [-1.81, -3.62, 12.61], [-0.0, -2.69, 13.83], [3.61, -7.6, 15.06], [-1.81, -4.97, 15.56], [-0.0, -1.98, 17.73], [0.0, -5.19, 18.23], [-1.81, -4.26, 19.46], [-0.0, -3.34, 20.68], [3.61, -6.54, 21.19], [-1.8, -3.61, 23.28], [0.02, -0.91, 23.9], [-0.01, -5.98, 25.13], [-1.74, -5.15, 26.47], [0.05, -2.56, 26.56], [1.8, -4.55, 6.62], [-1.81, -7.82, 6.98], [-3.62, -6.94, 8.23], [-1.81, -6.01, 9.45], [-1.81, -9.2, 9.99], [-3.61, -6.25, 12.1], [1.81, -3.62, 12.61], [-1.81, -8.53, 13.83], [-3.61, -7.6, 15.06], [1.81, -4.97, 15.56], [-1.81, -7.82, 17.73], [3.61, -5.19, 18.23], [1.81, -4.26, 19.46], [-1.81, -9.18, 20.68], [-3.61, -6.54, 21.19], [1.8, -3.66, 23.22], [-1.85, -6.72, 23.83], [3.6, -5.96, 25.17], [1.78, -5.21, 26.47], [-1.86, -8.42, 26.37], [-0.0, -10.39, 6.62], [1.8, -7.82, 6.98], [-0.01, -6.94, 8.23], [1.8, -6.01, 9.45], [1.8, -9.2, 9.99], [-0.0, -6.25, 12.1], [-0.0, -9.46, 12.61], [1.81, -8.53, 13.83], [0.0, -7.6, 15.06], [0.0, -10.81, 15.56], [1.81, -7.82, 17.73], [-3.61, -5.19, 18.23], [0.0, -10.1, 19.46], [1.81, -9.18, 20.68], [0.0, -6.54, 21.19], [0.01, -9.47, 23.26], [1.81, -6.79, 23.81], [-3.62, -5.89, 25.19], [-0.06, -10.98, 26.52], [1.77, -8.44, 26.47], [-1.86, -9.54, 41.38], [1.19, -1.76, 40.77], [-1.25, -7.59, 40.26], [0.35, -3.71, 38.59], [3.35, -3.71, 38.01], [0.9, -1.76, 37.46], [-2.86, -7.6, 35.81], [0.13, -3.71, 35.24], [3.1, -3.71, 34.68], [-0.64, -1.81, 33.02], [-3.12, -7.65, 32.47], [-0.16, -3.77, 31.81], [1.52, -3.8, 30.18], [-0.96, -1.68, 29.83], [-3.34, -7.61, 29.17], [3.56, -7.59, 41.38], [1.19, -5.65, 40.77], [4.16, -5.65, 40.26], [0.35, -7.6, 38.59], [3.35, -7.6, 38.01], [0.9, -5.66, 37.46], [2.56, -5.65, 35.81], [0.13, -7.6, 35.24], [3.1, -7.6, 34.68], [-0.67, -5.66, 33.04], [2.28, -5.66, 32.54], [-0.18, -7.54, 31.79], [1.45, -7.46, 30.12], [-1.0, -5.64, 29.29], [2.22, -5.61, 28.83], [-1.86, -5.65, 41.38], [1.19, -9.55, 40.77], [-1.25, -3.7, 40.26], [-5.06, -5.66, 38.59], [-2.06, -5.65, 38.01], [0.9, -9.55, 37.46], [-2.86, -3.71, 35.81], [0.13, -11.5, 35.24], [-2.31, -5.66, 34.68], [-0.63, -9.49, 33.04], [-3.13, -3.66, 32.5], [-0.14, -11.48, 31.95], [-3.9, -5.65, 30.3], [-0.89, -9.61, 29.7], [-3.18, -3.66, 29.37]], "relaxed_positions_A": [[-1.81, -4.55, 6.62], [-0.0, -1.98, 6.98], [3.6, -6.94, 8.23], [-0.0, -0.17, 9.45], [-0.0, -3.36, 9.99], [3.61, -6.25, 12.1], [-1.81, -3.62, 12.61], [0.0, -2.69, 13.83], [3.61, -7.6, 15.06], [-1.81, -4.97, 15.56], [0.0, -1.98, 17.73], [0.0, -5.19, 18.23], [-1.81, -4.26, 19.46], [0.0, -3.34, 20.68], [3.61, -6.54, 21.19], [-1.78, -3.59, 23.36], [0.08, -0.9, 23.86], [0.04, -5.89, 25.05], [-1.68, -5.09, 26.46], [0.06, -2.43, 26.65], [1.8, -4.55, 6.62], [-1.81, -7.82, 6.98], [-3.62, -6.94, 8.23], [-1.81, -6.01, 9.45], [-1.81, -9.2, 9.99], [-3.61, -6.25, 12.1], [1.81, -3.62, 12.61], [-1.81, -8.53, 13.83], [-3.61, -7.6, 15.06], [1.81, -4.97, 15.56], [-1.81, -7.82, 17.73], [3.61, -5.19, 18.23], [1.81, -4.26, 19.46], [-1.81, -9.18, 20.68], [-3.61, -6.54, 21.19], [1.82, -3.6, 23.28], [-1.81, -6.75, 23.83], [3.65, -5.87, 25.06], [1.83, -5.0, 26.26], [-1.77, -8.31, 26.5], [-0.0, -10.39, 6.62], [1.8, -7.82, 6.98], [-0.01, -6.94, 8.23], [1.8, -6.01, 9.45], [1.8, -9.2, 9.99], [0.0, -6.25, 12.1], [0.0, -9.46, 12.61], [1.81, -8.53, 13.83], [0.0, -7.6, 15.06], [0.0, -10.81, 15.56], [1.81, -7.82, 17.73], [-3.61, -5.19, 18.23], [0.0, -10.1, 19.46], [1.81, -9.18, 20.68], [0.0, -6.54, 21.19], [0.03, -9.43, 23.33], [1.85, -6.77, 23.77], [-3.56, -5.86, 25.17], [-0.01, -10.86, 26.4], [1.83, -8.24, 26.6], [-2.11, -9.55, 41.34], [0.94, -1.77, 40.72], [-1.51, -7.61, 40.22], [0.1, -3.72, 38.55], [3.1, -3.72, 37.96], [0.65, -1.78, 37.41], [-3.11, -7.61, 35.76], [-0.13, -3.72, 35.2], [2.85, -3.72, 34.64], [-0.85, -1.8, 33.08], [-3.27, -7.63, 32.55], [-0.23, -3.75, 31.99], [1.4, -3.76, 30.32], [-1.01, -1.73, 30.1], [-3.29, -7.63, 29.33], [3.3, -7.61, 41.34], [0.94, -5.67, 40.72], [3.91, -5.66, 40.22], [0.1, -7.62, 38.55], [3.1, -7.61, 37.96], [0.65, -5.67, 37.41], [2.31, -5.67, 35.76], [-0.13, -7.62, 35.2], [2.85, -7.62, 34.64], [-0.85, -5.67, 33.08], [2.13, -5.68, 32.58], [-0.26, -7.59, 31.97], [1.32, -7.56, 30.24], [-1.0, -5.64, 29.66], [2.25, -5.66, 29.24], [-2.11, -5.66, 41.34], [0.94, -9.56, 40.72], [-1.51, -3.71, 40.22], [-5.32, -5.67, 38.55], [-2.31, -5.67, 37.96], [0.65, -9.56, 37.41], [-3.11, -3.72, 35.76], [-0.13, -11.51, 35.2], [-2.57, -5.67, 34.64], [-0.85, -9.54, 33.08], [-3.29, -3.71, 32.59], [-0.17, -11.5, 32.09], [-4.05, -5.67, 30.32], [-0.97, -9.62, 30.0], [-3.16, -3.69, 29.51]], "largest_force_eV_per_A": 0.038}, "notes_on_the_results": {"known_limit": "Against measurements of liquid metals on crystals with a gap, this method's works of separation did worse than predicting no change. They are those of ideal, clean faces, and can be many times the measured ones, above all on diamond, SiC and nitrides. Our DFT code often warns that a k-mesh, which is shifted off Γ, lacks the crystal's symmetry. For 107 bulk crystals with that warning, the HSE06 gaps were within 0.1 eV of VASP's. Its effect on the slabs is untested. "}, "run_times": ["structure search with the learned potential PET-MAD and D3 (105 atoms): 97 s on 16 vCPUs (Intel Xeon).", "r²SCAN+rVV10 potentials and edges of a bulk crystal in our DFT code (5 atoms): 10 s on 16 vCPUs (Intel Xeon).", "HSE06 band edges of a bulk crystal in our DFT code (5 atoms): 16 s on 16 vCPUs (Intel Xeon).", "r²SCAN+rVV10 relaxation of a slab in our DFT code, 2 runs (45 to 105 atoms): 326 to 1,152 s each on 16 vCPUs (Intel Xeon).", "r²SCAN+rVV10 single point of a slab in our DFT code, 2 runs (45 to 105 atoms): 146 to 1,148 s each on 16 vCPUs (Intel Xeon).", "r²SCAN+rVV10 relaxation of a slab in our DFT code (60 atoms): 82 s on 16 vCPUs (Intel Xeon).", "r²SCAN+rVV10 single point of a slab in our DFT code (60 atoms): 66 s on 16 vCPUs (Intel Xeon)."]}